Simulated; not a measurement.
{"material": "Pm-3m RbAu(110) on Pnma LaScO₃(100)", "family": "junctions of semiconductors and insulators", "design": {"substrate": "LaScO3", "film": "RbAu", "fit": 1}, "method": "One abrupt interface between two stoichiometric slabs in vacuum, at 0 K, with the film strained to the substrate. Indices are on the axes of each space group's standard setting. Each crystal was relaxed beforehand in r²SCAN+rVV10 in VASP. The learned potential PET-MAD ranked its faces and endings, and with D3 chose the arrangement, and but for magnetic metals and some other magnets set the film's thinning and inner displacements and each slab's far face, which DFT holds as they are. r²SCAN+rVV10 in our DFT code (PAW, 480 eV, dipole correction) relaxed up to 6 Å on each side of the interface, and the same atoms of each slab alone, for up to three pairs of endings. The values are those of the pair with the highest work of separation less the cost of its two cuts, which is the potential's less what the bare slabs gain in DFT. Band edges are those of the unstrained bulk crystals in HSE06, plus any spin–orbit shift from r²SCAN in VASP, lined up by the atoms' potentials in each slab's middle, and followed to the interface along any field there.", "check_against_measurements": {"summary": "The valence offsets were compared with published measurements on 103 pairs, whatever face was measured, and the conduction offsets on 40, many of them derived from measured gaps. They were 0.91 and 0.93 eV off (root mean square). Half of the valence offsets were within 0.38 eV, but 19 missed by over 1 eV, and the worst by 3.9 eV. Sorted afterwards, those with a face that is said to be made neutral by a partly filled plane, or with a warning of a field, did no better than predicting no change, and those with a gap of over 6 eV were about 1.2 eV off. The work and the dipole are unchecked. About a fifth of the library was added after this comparison: most of its magnets, ordered alloys and semimetals, every crystal of over 24 atoms, and those with Pr, Nd or a noble gas.", "properties": {"valence offset": {"bar": "missed, with a mean error in a change of 0.92 eV, against a bar of 0.35 and 1.76 for predicting no change", "least_change_taken_as_resolved": "0.95 eV"}, "conduction offset": {"bar": "missed, with a mean error in a change of 0.70 eV, against a bar of 0.35 and 1.42 for predicting no change", "least_change_taken_as_resolved": "0.95 eV"}}}, "warnings": ["Nothing tests how far the two crystals would react in time, or whether this interface could be grown. Other faces, endings or oxygen contents can give very different values."], "substrate": {"formula": "LaScO3", "space_group": "Pnma", "lattice_lengths_A": [5.786, 8.083, 5.672], "face": "(100)", "cells_in_the_ending": 1, "outer_planes_before_relaxing": "O₂, LaSc₂O at 1.1 Å, LaO at 1.4 Å, O₂ at 2.4 Å", "on_the_relaxed_bare_face": "each element's outermost atom lies at a depth of 0.0 Å for O, 0.7 Å for La and 0.9 Å for Sc", "hse06_gap_eV": 5.84, "r2scan_rvv10_gap_without_spin_orbit_coupling_eV": 4.51, "spin_orbit_coupling_included": true, "bare_ionisation_energy_eV": 6.97, "bare_electron_affinity_eV": 1.13}, "film": {"formula": "RbAu", "space_group": "Pm-3m", "lattice_lengths_A": [4.047, 4.047, 4.047], "face": "(110)", "cells_in_the_ending": 1, "outer_planes_before_relaxing": "RbAu, RbAu at 2.9 Å", "on_the_relaxed_bare_face": "each element's outermost atom lies at a depth of 0.0 Å for Rb and 0.2 Å for Au", "note": "The lattice lengths are the unstrained crystal's, and the bare levels the strained film's.", "hse06_gap_eV": 0.18, "r2scan_rvv10_gap_without_spin_orbit_coupling_eV": 0.38, "spin_orbit_coupling_included": true, "bare_ionisation_energy_eV": 2.85, "bare_electron_affinity_eV": 2.67}, "fit": "2 cells of RbAu(110) on 1 of LaScO₃(100), with [1-10] along [001], in 45.8 Å² and 102 atoms; the film is strained by −0.1% and −0.9% in the plane and +0.4% along its normal", "values": {"valence_offset_eV": 2.89, "conduction_offset_eV": -2.77, "work_of_separation_J_per_m2": 0.87, "shortest_distance_across_A": 2.82, "interface_dipole_eV": -1.22, "alignment": "straddling (type I), with the lower conduction edge in RbAu and the higher valence edge in RbAu"}, "standard_errors": {}, "definitions": {"valence_offset_eV": "The film's valence edge less the substrate's.", "conduction_offset_eV": "The film's conduction edge less the substrate's.", "work_of_separation_J_per_m2": "The energy to part the interface into two relaxed slabs, with the film still strained.", "shortest_distance_across_A": "The shortest distance between an atom of the substrate and one of the film.", "interface_dipole_eV": "How far joining raises the film's levels against the substrate's, from where a common vacuum level puts them."}, "search": ["the learned potential PET-MAD, with D3's dispersion, relaxed 32 placings, and has a work of separation of 0.95 J/m² for this one", "LaScO₃ ends, before relaxing and in one cell of its face, in O₂, LaSc₂O at 1.1 Å, LaO at 1.4 Å, O₂ at 2.4 Å", "RbAu ends, before relaxing and in one cell of its face, in RbAu, RbAu at 2.9 Å"], "other_endings": [], "bonding": "shortest distance across 2.82 Å (Rb–O, the film's atom first); contacts within 1.17 times their covalent radii and 0.7 Å of both atoms' shortest: Rb–O 10.9 per nm² at 2.82–3.31 Å, Au–Sc 4.4 per nm² at 3.13 Å, Au–La 4.4 per nm² at 3.37–3.38 Å, Rb–La 2.2 per nm² at 3.38 Å", "structure": {"cell_A": [[5.672, 0.0, 0.0], [0.0, 8.083, 0.0], [0.0, 0.0, 56.0]], "symbols": "O O La O Sc Sc O La O O O O La O Sc Sc O La O O O O La O Sc Sc O La O O O O La O Sc Sc O La O O O O La O Sc Sc O La O O O O La O Sc Sc O La O O O O La O Sc Sc O La O O Rb Au Rb Au Rb Au Rb Au Rb Au Rb Au Rb Au Rb Au Rb Au Rb Au Rb Au Rb Au Rb Au Rb Au Rb Au Rb Au", "substrate_atoms": 70, "positions_from_the_learned_potential_A": [[3.72, 3.93, 7.39], [3.72, 0.12, 7.39], [2.95, 6.07, 8.1], [0.51, 2.02, 8.02], [5.5, 0.1, 8.33], [5.5, 3.95, 8.32], [5.27, 6.06, 8.4], [2.81, 2.03, 8.42], [1.64, 4.44, 9.42], [1.64, 7.68, 9.42], [4.56, 3.64, 10.04], [4.56, 0.4, 10.04], [0.1, 6.06, 10.87], [2.28, 2.02, 10.94], [2.81, 0.01, 11.13], [2.81, 4.03, 11.13], [3.38, 6.06, 11.26], [5.62, 2.02, 11.44], [1.16, 4.47, 12.33], [1.16, 7.66, 12.33], [3.99, 3.61, 12.86], [3.99, 0.43, 12.86], [2.77, 6.06, 13.78], [0.56, 2.02, 13.85], [0.0, 0.0, 14.04], [0.0, 4.04, 14.04], [5.11, 6.06, 14.23], [2.9, 2.02, 14.29], [1.68, 4.47, 15.22], [1.68, 7.66, 15.22], [4.52, 3.61, 15.75], [4.52, 0.43, 15.75], [0.06, 6.06, 16.68], [2.27, 2.02, 16.74], [2.84, 0.0, 16.93], [2.84, 4.04, 16.93], [3.4, 6.06, 17.12], [5.61, 2.02, 17.19], [1.16, 4.47, 18.11], [1.16, 7.66, 18.11], [3.99, 3.61, 18.64], [3.99, 0.43, 18.64], [2.77, 6.06, 19.57], [0.56, 2.02, 19.64], [0.0, 0.0, 19.82], [0.0, 4.04, 19.82], [5.11, 6.06, 20.01], [2.9, 2.02, 20.08], [1.68, 4.47, 21.01], [1.68, 7.66, 21.01], [4.5, 3.61, 21.52], [4.5, 0.42, 21.52], [0.05, 6.06, 22.45], [2.29, 2.02, 22.56], [2.84, 8.08, 22.71], [2.84, 4.05, 22.71], [3.38, 6.06, 22.93], [5.59, 2.02, 22.97], [1.1, 4.41, 23.82], [1.11, 7.71, 23.82], [4.0, 3.62, 24.43], [4.0, 0.41, 24.43], [2.88, 6.07, 25.39], [0.47, 2.02, 25.41], [0.12, 8.02, 25.56], [0.12, 4.1, 25.56], [5.19, 6.06, 25.71], [2.82, 2.02, 25.74], [1.86, 4.24, 26.53], [1.85, 7.88, 26.53], [4.17, 2.0, 48.61], [1.33, 4.02, 48.41], [1.33, 2.0, 45.66], [4.17, 4.02, 45.75], [4.16, 2.0, 42.86], [1.33, 4.02, 42.86], [1.33, 2.0, 39.98], [4.16, 4.02, 39.98], [4.16, 2.0, 37.11], [1.33, 4.02, 37.11], [1.33, 2.0, 34.24], [4.16, 4.02, 34.24], [4.19, 2.0, 31.38], [1.34, 4.06, 31.49], [1.3, 1.99, 28.76], [4.24, 3.71, 28.22], [4.17, 6.04, 48.61], [1.33, 8.06, 48.41], [1.33, 6.04, 45.66], [4.17, 8.06, 45.75], [4.16, 6.04, 42.86], [1.33, 8.06, 42.86], [1.33, 6.04, 39.98], [4.16, 8.06, 39.98], [4.16, 6.04, 37.11], [1.33, 8.06, 37.11], [1.33, 6.04, 34.24], [4.16, 8.06, 34.24], [4.16, 6.04, 31.3], [1.34, 8.03, 31.5], [1.2, 6.05, 28.58], [4.23, 0.3, 28.21]], "relaxed_positions_A": [[3.72, 3.93, 7.39], [3.72, 0.12, 7.39], [2.95, 6.07, 8.1], [0.51, 2.02, 8.02], [5.5, 0.1, 8.33], [5.5, 3.95, 8.32], [5.27, 6.06, 8.4], [2.81, 2.03, 8.42], [1.64, 4.44, 9.42], [1.64, 7.68, 9.42], [4.56, 3.64, 10.04], [4.56, 0.4, 10.04], [0.1, 6.06, 10.87], [2.28, 2.02, 10.94], [2.81, 0.01, 11.13], [2.81, 4.03, 11.13], [3.38, 6.06, 11.26], [5.62, 2.02, 11.44], [1.16, 4.47, 12.33], [1.16, 7.66, 12.33], [3.99, 3.61, 12.86], [3.99, 0.43, 12.86], [2.77, 6.06, 13.78], [0.56, 2.02, 13.85], [0.0, 0.0, 14.04], [0.0, 4.04, 14.04], [5.11, 6.06, 14.23], [2.9, 2.02, 14.29], [1.68, 4.47, 15.22], [1.68, 7.66, 15.22], [4.52, 3.61, 15.75], [4.52, 0.43, 15.75], [0.06, 6.06, 16.68], [2.27, 2.02, 16.74], [2.84, 0.0, 16.93], [2.84, 4.04, 16.93], [3.4, 6.06, 17.12], [5.61, 2.02, 17.19], [1.16, 4.47, 18.11], [1.16, 7.66, 18.11], [3.99, 3.61, 18.64], [3.99, 0.43, 18.64], [2.77, 6.06, 19.57], [0.56, 2.02, 19.64], [0.0, 0.0, 19.82], [0.0, 4.04, 19.82], [5.11, 6.06, 20.01], [2.9, 2.02, 20.08], [1.68, 4.47, 21.01], [1.68, 7.66, 21.01], [4.5, 3.62, 21.52], [4.5, 0.42, 21.52], [0.05, 6.06, 22.45], [2.3, 2.02, 22.6], [2.84, 8.08, 22.71], [2.84, 4.05, 22.71], [3.37, 6.06, 22.9], [5.59, 2.02, 22.99], [1.12, 4.41, 23.83], [1.12, 7.71, 23.83], [4.01, 3.65, 24.44], [4.01, 0.39, 24.44], [2.87, 6.06, 25.38], [0.43, 2.02, 25.44], [0.11, 8.02, 25.58], [0.11, 4.11, 25.58], [5.18, 6.06, 25.73], [2.8, 2.02, 25.72], [1.86, 4.22, 26.54], [1.86, 7.9, 26.54], [4.2, 2.0, 48.62], [1.35, 4.03, 48.41], [1.36, 2.0, 45.66], [4.2, 4.03, 45.76], [4.19, 2.01, 42.86], [1.36, 4.03, 42.86], [1.36, 2.01, 39.99], [4.19, 4.03, 39.99], [4.19, 2.01, 37.11], [1.36, 4.03, 37.11], [1.36, 2.01, 34.24], [4.19, 4.03, 34.24], [4.2, 2.01, 31.37], [1.37, 4.06, 31.49], [1.28, 2.01, 28.74], [4.2, 3.75, 28.25], [4.2, 6.05, 48.62], [1.35, 8.07, 48.41], [1.36, 6.05, 45.66], [4.2, 8.07, 45.76], [4.19, 6.05, 42.86], [1.36, 8.07, 42.86], [1.36, 6.05, 39.99], [4.19, 8.07, 39.99], [4.19, 6.05, 37.11], [1.36, 8.07, 37.11], [1.36, 6.05, 34.24], [4.19, 8.07, 34.24], [4.18, 6.05, 31.26], [1.37, 8.04, 31.49], [1.18, 6.06, 28.58], [4.2, 0.27, 28.25]], "largest_force_eV_per_A": 0.012}, "run_times": ["structure search with the learned potential PET-MAD and D3 (102 atoms): 144 s on 16 vCPUs (Intel Xeon).", "r²SCAN+rVV10 potentials and edges of a bulk crystal in our DFT code, 2 runs (2 to 20 atoms): 3 to 11 s each on 16 vCPUs (AMD EPYC).", "HSE06 band edges of a bulk crystal in our DFT code (20 atoms): 10 s on 60 vCPUs (AMD EPYC).", "HSE06 band edges of a bulk crystal in our DFT code (2 atoms): 4 s on 16 vCPUs (AMD EPYC).", "r²SCAN+rVV10 relaxation of a slab in our DFT code, 3 runs (32 to 102 atoms): 42 to 464 s each on 16 vCPUs (Intel Xeon).", "r²SCAN+rVV10 single point of a slab in our DFT code, 3 runs (32 to 102 atoms): 36 to 171 s each on 16 vCPUs (Intel Xeon)."]}